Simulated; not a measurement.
{"step": "Al(CH3)2ClI* → Al(CH3)2I* + Cl*", "face": "Al₃Sc(111)", "method": "r²SCAN+rVV10 single points in two plane-wave PAW programs, our DFT code and VASP 6.6.1 (at 600 eV, mostly on its GW or hard potentials, with real-space projectors and from a rough start in RPBE), on a saddle and the minima on its two sides, as rev-vdW-DF2 made them from a learned potential's path. They share the slab of 64 atoms, the k-mesh and the smearing. Both values are without spin, so that they can be compared. rev-vdW-DF2 found no moment at the saddle, though r²SCAN may have a lower, magnetic state. The minima needn't be the lowest states of the reactants and products, and a star marks what is adsorbed. This tests the programs, and says nothing of the functional's own error.", "bonded": {"before": "Cl to 1 Sc; I to 1 Sc", "top": "Cl to 1 Al and 1 Sc; I to 1 Sc", "after": "Al to 2 Al and 1 Sc; Cl to 1 Al and 1 Sc; I to 1 Sc"}, "top_above_the_minimum_before_it_eV": {"our DFT code": 0.329, "VASP": 0.336, "difference": "0.007 eV, 2.1% of their mean size"}, "top_above_the_minimum_after_it_eV": {"our DFT code": 0.464, "VASP": 0.474, "difference": "0.010 eV, 2.1% of their mean size"}, "run_times": ["r²SCAN+rVV10 single point on a slab in our DFT code, with a search for lower electronic states, 3 runs (75 atoms): 136 to 154 s each on 16 vCPUs (AMD EPYC)."]}